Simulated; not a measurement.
{"material": "I4/mmm WSi₂(101) on P-3m1 SrZn₂As₂(10-11)", "family": "metals on semiconductors and insulators", "design": {"substrate": "SrZn2As2", "film": "WSi2", "fit": 1}, "method": "One abrupt interface between two stoichiometric slabs in vacuum, at 0 K, with the film strained to the substrate. Indices are on the axes of each space group's standard setting. Each crystal was relaxed beforehand in r²SCAN+rVV10 in VASP. The learned potential PET-MAD ranked its faces and endings, and with D3 chose the arrangement, and but for magnetic metals and some other magnets set the film's thinning and inner displacements and each slab's far face, which DFT holds as they are. r²SCAN+rVV10 in our DFT code (PAW, 480 eV, dipole correction) relaxed up to 6 Å on each side of the interface, and the same atoms of each slab alone, for up to three pairs of endings. The values are those of the pair with the highest work of separation less the cost of its two cuts, which is the potential's less what the bare slabs gain in DFT. Band edges are those of the unstrained bulk crystals in HSE06, plus any spin–orbit shift from r²SCAN in VASP, lined up by the atoms' potentials in each slab's middle, and followed to the interface along any field there.", "check_against_measurements": {"summary": "The barriers were compared with published measurements on 249 pairs, whatever face was measured and with a pair's two barriers related by its measured gap, and were 0.45 eV off for electrons and 0.53 for holes (root mean square), with the largest misses on wide gaps. Their differences between two substrates under one metal beat predicting none, though for electrons only narrowly without the gaps of over 5 eV, but those between two metals on one substrate didn't: they were 0.44 eV off against 0.38, though 70% of those measured at 0.2 eV or more had the right sign. The works were compared with those of 62 pairs, mostly from liquid drops on ceramics or glass and then raised by 28% (the median by which the solid metals' calculated surface energies exceed their liquids' measured surface tensions), and were 0.76 J/m² too high on average, most of all on nitrides, SiC and diamond, and their differences were worse than predicting none (1.04 against 0.54 J/m²). The dipole is unchecked. Where two metals' barriers were calculated to differ by 0.65 eV or more, the measured difference was typically a third of that, so a ranking of metals is the calculation's, and may not hold in real contacts. The 25 electron barriers that were calculated at 0.6 eV or less, with 1.5 eV or more for holes, were 0.5 eV too low on average. About a fifth of the library was added after this comparison: most of its magnets, ordered alloys and semimetals, every crystal of over 24 atoms, and those with Pr, Nd or a noble gas. Eleven electron barriers with those metals, seven of them Cr's, were then 0.77 eV off, or 0.43 without Cr on BN, which was 2.2 eV too low. Three more were stopped unfinished.", "properties": {"electron barrier": {"bar": "missed, with an error in a change of substrate of 0.63 eV, against a bar of 0.40 and 1.31 for predicting no change", "least_change_taken_as_resolved": "0.65 eV"}, "hole barrier": {"bar": "missed, with an error in a change of substrate of 0.80 eV, against a bar of 0.40 and 1.71 for predicting no change", "least_change_taken_as_resolved": "0.8 eV"}}, "failed": {"a barrier's change between two metals on one substrate": "an error of 0.44 eV, against a bar of 0.40 and 0.38 for predicting no change", "work of separation": "an error in a change of 1.04 J/m², against a bar of 0.45 and 0.54 for predicting no change"}}, "known_limit": "Against measurements of liquid metals on crystals with a gap, this method's works of separation did worse than predicting no change. They are those of ideal, clean faces, and can be many times the measured ones, above all on diamond, SiC and nitrides.", "warnings": ["Nothing tests how far the two crystals would react in time, or whether this interface could be grown. Other faces, endings or oxygen contents can give very different values."], "substrate": {"formula": "SrZn2As2", "space_group": "P-3m1", "lattice_lengths_A": [4.202, 4.202, 7.247], "face": "(10-11)", "cells_in_the_ending": 1, "outer_planes_before_relaxing": "Zn, SrAs at 0.9 Å, As at 1.2 Å, Zn at 1.9 Å", "on_the_relaxed_bare_face": "each element's outermost atom lies at a depth of 0.0 Å for Zn, 0.1 Å for As and 0.3 Å for Sr", "hse06_gap_eV": 1.09, "r2scan_rvv10_gap_without_spin_orbit_coupling_eV": 0.73, "spin_orbit_coupling_included": true, "bare_ionisation_energy_eV": 3.83, "bare_electron_affinity_eV": 2.75}, "film": {"formula": "WSi2", "space_group": "I4/mmm", "lattice_lengths_A": [3.204, 3.204, 7.795], "face": "(101)", "cells_in_the_ending": 1, "outer_planes_before_relaxing": "Si, W at 1.0 Å, Si at 2.0 Å, Si at 3.0 Å", "on_the_relaxed_bare_face": "each element's outermost atom lies at a depth of 0.0 Å for Si and 1.0 Å for W", "note": "The lattice lengths are the unstrained crystal's, and the bare levels the strained film's.", "bare_work_function_eV": 5.19}, "fit": "8 cells of WSi₂(101) on 3 of SrZn₂As₂(10-11), with [1-2-1] along [1-10-1], in 102.2 Å² and 201 atoms; the film is strained by −1.6% and −3.8% in the plane and +1.7% along its normal", "values": {"electron_barrier_eV": 0.75, "hole_barrier_eV": 0.34, "work_of_separation_J_per_m2": 1.23, "shortest_distance_across_A": 2.33, "interface_dipole_eV": 1.69}, "standard_errors": {}, "definitions": {"electron_barrier_eV": "The substrate's conduction edge less the Fermi level.", "hole_barrier_eV": "The Fermi level less the substrate's valence edge.", "work_of_separation_J_per_m2": "The energy to part the interface into two relaxed slabs, with the film still strained.", "shortest_distance_across_A": "The shortest distance between an atom of the substrate and one of the film.", "interface_dipole_eV": "How far joining raises the film's levels against the substrate's, from where a common vacuum level puts them."}, "search": ["the learned potential PET-MAD, with D3's dispersion, relaxed 32 placings, and has a work of separation of 1.43 J/m² for this one", "SrZn₂As₂ ends, before relaxing and in one cell of its face, in Zn, SrAs at 0.9 Å, As at 1.2 Å, Zn at 1.9 Å", "WSi₂ ends, before relaxing and in one cell of its face, in Si, W at 1.0 Å, Si at 2.0 Å, Si at 3.0 Å"], "other_endings": [], "bonding": "shortest distance across 2.33 Å (Si–As, the film's atom first); contacts within 1.17 times their covalent radii and 0.7 Å of both atoms' shortest: Si–As 2.9 per nm² at 2.33–2.67 Å, Si–Zn 4.9 per nm² at 2.50–2.72 Å, W–Zn 2.9 per nm² at 2.72–2.80 Å, Si–Sr 4.9 per nm² at 3.17–3.41 Å, W–Sr 3.9 per nm² at 3.49–3.78 Å", "structure": {"cell_A": [[-6.303, -8.109, 0.0], [6.303, -8.109, 0.0], [0.0, 0.0, 48.0]], "symbols": "Zn As Sr As Zn Zn As Sr As Zn Zn As Sr As Zn Zn As Sr As Zn Zn As Sr As Zn Zn As Sr As Zn Zn As Sr As Zn Zn As Sr As Zn Zn As Sr As Zn Zn As Sr As Zn Zn As Sr As Zn Zn As Sr As Zn Zn As Sr As Zn Zn As Sr As Zn Zn As Sr As Zn Zn As Sr As Zn Zn As Sr As Zn Zn As Sr As Zn Zn As Sr As Zn Zn As Sr As Zn Zn As Sr As Zn Si W Si Si W Si Si W Si Si W Si Si W Si Si W Si Si W Si Si W Si Si W Si Si W Si Si W Si Si W Si Si W Si Si W Si Si W Si Si W Si Si W Si Si W Si Si W Si Si W Si Si W Si Si W Si Si W Si Si W Si Si W Si Si W Si Si W Si Si W Si Si W Si Si W Si Si W Si Si W Si", "substrate_atoms": 105, "positions_from_the_learned_potential_A": [[-2.1, -5.23, 7.37], [-0.0, -4.0, 7.52], [4.19, -9.84, 7.7], [-2.11, -7.57, 7.9], [-0.01, -6.46, 8.83], [0.0, -3.59, 10.04], [4.2, -10.48, 10.78], [-0.01, -0.07, 11.01], [-0.0, -5.88, 11.25], [-2.1, -4.67, 11.96], [4.2, -10.02, 13.29], [0.0, -0.73, 14.05], [0.0, -6.53, 14.25], [-2.1, -4.23, 14.45], [0.0, -3.04, 15.21], [-0.0, -0.28, 16.54], [0.0, -7.2, 17.3], [-2.1, -4.9, 17.5], [-0.0, -2.6, 17.7], [4.2, -9.52, 18.46], [-0.0, -6.76, 19.79], [-2.1, -5.57, 20.56], [0.0, -3.27, 20.76], [4.2, -9.07, 20.96], [-2.1, -7.88, 21.72], [-2.1, -5.13, 23.05], [-0.0, -3.95, 23.81], [4.2, -9.71, 23.99], [-2.09, -7.45, 24.19], [0.0, -6.29, 24.87], [0.0, -3.25, 26.22], [4.23, -10.25, 27.02], [-2.07, -8.02, 27.36], [-0.0, -5.56, 27.35], [-2.03, -4.35, 28.32], [2.1, -5.23, 7.37], [-2.11, -12.11, 7.52], [-4.21, -9.84, 7.7], [2.09, -7.57, 7.9], [4.2, -6.46, 8.83], [-2.1, -11.7, 10.04], [-4.2, -10.48, 10.78], [-2.11, -8.18, 11.01], [4.2, -5.88, 11.25], [2.1, -4.67, 11.96], [-4.2, -10.02, 13.29], [-2.1, -8.84, 14.05], [4.2, -6.53, 14.25], [2.1, -4.23, 14.45], [-2.1, -11.15, 15.21], [-2.1, -8.39, 16.54], [4.2, -7.2, 17.3], [2.1, -4.9, 17.5], [-2.1, -10.7, 17.7], [-4.2, -9.52, 18.46], [4.2, -6.76, 19.79], [2.1, -5.57, 20.56], [-2.1, -11.38, 20.76], [-4.2, -9.07, 20.96], [2.1, -7.88, 21.72], [2.1, -5.13, 23.05], [-2.11, -12.05, 23.81], [-4.2, -9.71, 23.99], [2.09, -7.45, 24.19], [4.18, -6.29, 24.93], [-2.14, -11.52, 26.29], [-4.22, -10.25, 27.03], [2.07, -8.02, 27.36], [4.16, -5.68, 27.36], [2.03, -4.36, 28.31], [-0.0, -13.34, 7.37], [2.1, -12.11, 7.52], [-0.01, -9.84, 7.7], [-0.01, -15.68, 7.9], [-4.21, -6.46, 8.83], [2.1, -11.7, 10.04], [-0.0, -10.48, 10.78], [2.1, -8.18, 11.01], [-4.21, -5.88, 11.25], [0.0, -12.78, 11.96], [-0.0, -10.02, 13.29], [2.1, -8.84, 14.05], [-4.2, -6.53, 14.25], [-0.0, -12.34, 14.45], [2.1, -11.15, 15.21], [2.1, -8.39, 16.54], [-4.2, -7.2, 17.3], [0.0, -13.01, 17.5], [2.1, -10.7, 17.7], [0.0, -9.52, 18.46], [-4.2, -6.76, 19.79], [0.0, -13.68, 20.56], [2.1, -11.38, 20.76], [-0.0, -9.07, 20.96], [0.0, -15.99, 21.72], [-0.0, -13.23, 23.05], [2.11, -12.05, 23.81], [-0.0, -9.76, 24.02], [-0.0, -15.54, 24.21], [-4.18, -6.29, 24.92], [2.15, -11.5, 26.29], [-0.0, -10.33, 27.09], [0.0, -16.13, 27.42], [-4.16, -5.67, 27.36], [0.01, -12.55, 28.17], [-4.74, -9.01, 40.63], [1.56, -3.23, 39.64], [-3.17, -9.61, 38.73], [-4.74, -7.88, 37.72], [1.56, -2.1, 36.68], [-3.17, -8.47, 35.7], [-3.17, -10.79, 34.7], [-4.74, -9.06, 33.72], [1.56, -3.26, 32.66], [-3.16, -9.65, 31.67], [-0.01, -3.85, 30.71], [1.62, -2.12, 29.63], [-3.17, -4.95, 40.63], [-3.17, -7.28, 39.64], [-1.59, -5.55, 38.73], [3.14, -11.94, 37.72], [-3.17, -6.15, 36.68], [-1.59, -4.42, 35.7], [-1.59, -6.73, 34.7], [-3.16, -4.99, 33.72], [-3.16, -7.32, 32.68], [-1.58, -5.59, 31.66], [-4.75, -7.93, 30.8], [-3.24, -6.21, 29.73], [3.14, -4.95, 40.63], [3.14, -7.28, 39.64], [-1.59, -13.66, 38.73], [-3.17, -11.94, 37.72], [3.14, -6.15, 36.68], [-1.59, -12.52, 35.7], [4.71, -6.74, 34.7], [3.13, -4.99, 33.72], [3.13, -7.32, 32.69], [-1.61, -13.71, 31.71], [1.58, -7.91, 30.76], [3.21, -6.21, 29.73], [-1.59, -9.01, 40.63], [-1.59, -11.34, 39.64], [-0.01, -9.61, 38.73], [-1.59, -7.88, 37.72], [-1.59, -10.21, 36.68], [-0.02, -8.47, 35.7], [-0.01, -10.78, 34.71], [-1.59, -9.04, 33.72], [-1.59, -11.36, 32.72], [-0.01, -9.64, 31.69], [-3.16, -11.97, 30.78], [-1.53, -10.27, 29.77], [-0.01, -4.95, 40.63], [-0.01, -7.28, 39.64], [1.56, -5.55, 38.73], [-0.01, -3.83, 37.72], [-0.02, -6.15, 36.68], [1.56, -4.42, 35.7], [1.56, -6.73, 34.7], [-0.02, -4.99, 33.7], [-0.01, -7.31, 32.67], [1.55, -5.59, 31.66], [-1.61, -7.91, 30.76], [-0.01, -6.29, 29.68], [4.71, -9.01, 40.63], [-1.59, -3.23, 39.64], [-0.01, -1.5, 38.73], [4.71, -7.88, 37.72], [-1.59, -2.1, 36.68], [-0.02, -0.36, 35.7], [-0.01, -2.68, 34.69], [4.71, -9.06, 33.72], [-1.58, -3.26, 32.66], [-0.01, -1.56, 31.66], [3.14, -11.97, 30.77], [-1.63, -2.12, 29.63], [-0.01, -13.06, 40.63], [-0.01, -15.39, 39.64], [1.56, -13.66, 38.73], [-0.01, -11.94, 37.72], [-0.02, -14.26, 36.68], [1.56, -12.52, 35.7], [-4.74, -6.74, 34.7], [-0.01, -13.1, 33.74], [-0.01, -15.43, 32.71], [1.58, -13.71, 31.71], [4.72, -7.93, 30.8], [-0.02, -14.31, 29.92], [1.56, -9.01, 40.63], [1.56, -11.34, 39.64], [3.14, -9.61, 38.73], [1.56, -7.88, 37.72], [1.56, -10.21, 36.68], [3.14, -8.47, 35.7], [3.14, -10.79, 34.7], [1.56, -9.04, 33.72], [1.57, -11.36, 32.72], [3.14, -9.65, 31.67], [-0.01, -11.97, 30.85], [1.51, -10.27, 29.77]], "relaxed_positions_A": [[-2.1, -5.23, 7.37], [-0.0, -4.0, 7.52], [4.19, -9.84, 7.7], [-2.11, -7.57, 7.9], [-0.01, -6.46, 8.83], [0.0, -3.59, 10.04], [4.2, -10.48, 10.78], [-0.01, -0.07, 11.01], [-0.0, -5.88, 11.25], [-2.1, -4.67, 11.96], [4.2, -10.02, 13.29], [0.0, -0.73, 14.05], [0.0, -6.53, 14.25], [-2.1, -4.23, 14.45], [0.0, -3.04, 15.21], [0.0, -0.28, 16.54], [0.0, -7.2, 17.3], [-2.1, -4.9, 17.5], [0.0, -2.6, 17.7], [4.2, -9.52, 18.46], [0.0, -6.76, 19.79], [-2.1, -5.57, 20.56], [0.0, -3.27, 20.76], [4.2, -9.07, 20.96], [-2.1, -7.88, 21.72], [-2.1, -5.13, 23.05], [-0.0, -3.93, 23.86], [4.19, -9.71, 24.02], [-2.09, -7.44, 24.22], [-0.0, -6.25, 24.74], [-0.0, -3.17, 26.27], [4.21, -10.22, 27.07], [-2.05, -7.97, 27.39], [-0.01, -5.29, 27.77], [-2.35, -4.34, 28.3], [2.1, -5.23, 7.37], [-2.11, -12.11, 7.52], [-4.21, -9.84, 7.7], [2.09, -7.57, 7.9], [4.2, -6.46, 8.83], [-2.1, -11.7, 10.04], [-4.2, -10.48, 10.78], [-2.11, -8.18, 11.01], [4.2, -5.88, 11.25], [2.1, -4.67, 11.96], [-4.2, -10.02, 13.29], [-2.1, -8.84, 14.05], [4.2, -6.53, 14.25], [2.1, -4.23, 14.45], [-2.1, -11.15, 15.21], [-2.1, -8.39, 16.54], [4.2, -7.2, 17.3], [2.1, -4.9, 17.5], [-2.1, -10.7, 17.7], [-4.2, -9.52, 18.46], [4.2, -6.76, 19.79], [2.1, -5.57, 20.56], [-2.1, -11.38, 20.76], [-4.2, -9.07, 20.96], [2.1, -7.88, 21.72], [2.1, -5.13, 23.05], [-2.12, -12.02, 23.79], [-4.19, -9.71, 24.01], [2.09, -7.44, 24.22], [4.21, -6.26, 24.85], [-2.1, -11.51, 26.28], [-4.21, -10.22, 27.07], [2.04, -7.97, 27.4], [4.21, -5.74, 27.25], [2.35, -4.34, 28.3], [-0.0, -13.34, 7.37], [2.1, -12.11, 7.52], [-0.01, -9.84, 7.7], [-0.01, -15.68, 7.9], [-4.21, -6.46, 8.83], [2.1, -11.7, 10.04], [-0.0, -10.48, 10.78], [2.1, -8.18, 11.01], [-4.21, -5.88, 11.25], [0.0, -12.78, 11.96], [0.0, -10.02, 13.29], [2.1, -8.84, 14.05], [-4.2, -6.53, 14.25], [0.0, -12.34, 14.45], [2.1, -11.15, 15.21], [2.1, -8.39, 16.54], [-4.2, -7.2, 17.3], [0.0, -13.01, 17.5], [2.1, -10.7, 17.7], [0.0, -9.52, 18.46], [-4.2, -6.76, 19.79], [0.0, -13.68, 20.56], [2.1, -11.38, 20.76], [0.0, -9.07, 20.96], [0.0, -15.99, 21.72], [0.0, -13.23, 23.05], [2.12, -12.02, 23.79], [0.0, -9.75, 24.02], [0.0, -15.56, 24.17], [-4.21, -6.26, 24.85], [2.1, -11.51, 26.28], [0.0, -10.32, 27.06], [0.0, -16.11, 27.43], [-4.21, -5.73, 27.25], [-0.01, -12.6, 28.19], [-4.74, -9.0, 40.74], [1.56, -3.22, 39.74], [-3.17, -9.6, 38.83], [-4.74, -7.88, 37.83], [1.56, -2.09, 36.78], [-3.17, -8.46, 35.81], [-3.18, -10.79, 34.8], [-4.75, -9.05, 33.8], [1.55, -3.26, 32.74], [-3.18, -9.65, 31.76], [-0.02, -3.86, 30.73], [1.61, -2.13, 29.7], [-3.17, -4.94, 40.74], [-3.17, -7.27, 39.74], [-1.59, -5.54, 38.83], [3.14, -11.93, 37.83], [-3.17, -6.14, 36.78], [-1.59, -4.41, 35.81], [-1.59, -6.73, 34.8], [-3.16, -4.99, 33.81], [-3.16, -7.3, 32.78], [-1.58, -5.58, 31.74], [-4.77, -7.93, 30.87], [-3.24, -6.22, 29.85], [3.14, -4.94, 40.74], [3.14, -7.27, 39.74], [-1.59, -13.65, 38.83], [-3.17, -11.93, 37.83], [3.13, -6.14, 36.78], [-1.59, -12.52, 35.81], [4.71, -6.73, 34.81], [3.13, -4.99, 33.81], [3.13, -7.3, 32.78], [-1.62, -13.68, 31.8], [1.59, -7.94, 30.86], [3.2, -6.22, 29.86], [-1.59, -9.0, 40.74], [-1.59, -11.33, 39.74], [-0.01, -9.6, 38.83], [-1.59, -7.88, 37.83], [-1.59, -10.2, 36.78], [-0.02, -8.46, 35.81], [-0.02, -10.78, 34.81], [-1.6, -9.04, 33.82], [-1.6, -11.35, 32.8], [-0.02, -9.63, 31.77], [-3.18, -11.98, 30.85], [-1.58, -10.28, 29.85], [-0.02, -4.94, 40.74], [-0.02, -7.27, 39.74], [1.56, -5.54, 38.83], [-0.02, -3.82, 37.83], [-0.02, -6.14, 36.78], [1.56, -4.41, 35.81], [1.55, -6.73, 34.8], [-0.02, -4.99, 33.78], [-0.02, -7.32, 32.77], [1.54, -5.58, 31.74], [-1.62, -7.94, 30.86], [-0.01, -6.39, 29.82], [4.71, -9.0, 40.74], [-1.59, -3.22, 39.74], [-0.01, -1.49, 38.83], [4.71, -7.88, 37.83], [-1.59, -2.09, 36.78], [-0.02, -0.35, 35.81], [-0.02, -2.68, 34.8], [4.71, -9.05, 33.8], [-1.59, -3.26, 32.74], [-0.02, -1.55, 31.75], [3.14, -11.98, 30.85], [-1.64, -2.13, 29.7], [-0.02, -13.05, 40.74], [-0.02, -15.38, 39.74], [1.56, -13.65, 38.83], [-0.02, -11.93, 37.83], [-0.02, -14.25, 36.78], [1.56, -12.52, 35.81], [-4.74, -6.73, 34.81], [-0.02, -13.1, 33.82], [-0.02, -15.41, 32.8], [1.58, -13.68, 31.8], [4.73, -7.93, 30.87], [-0.02, -14.29, 30.03], [1.56, -9.0, 40.74], [1.56, -11.33, 39.74], [3.14, -9.6, 38.83], [1.56, -7.88, 37.83], [1.56, -10.2, 36.78], [3.13, -8.46, 35.81], [3.14, -10.79, 34.8], [1.57, -9.04, 33.82], [1.56, -11.35, 32.8], [3.14, -9.65, 31.76], [-0.02, -11.97, 30.92], [1.54, -10.28, 29.85]], "largest_force_eV_per_A": 0.066}, "run_times": ["structure search with the learned potential PET-MAD and D3 (201 atoms): 257 s on 16 vCPUs (AMD EPYC).", "r²SCAN+rVV10 potentials and edges of a bulk crystal in our DFT code (5 atoms): 5 s on 16 vCPUs (AMD EPYC).", "HSE06 band edges of a bulk crystal in our DFT code (5 atoms): 7 s on 16 vCPUs (AMD EPYC).", "r²SCAN+rVV10 relaxation of a slab in our DFT code, 3 runs (96 to 201 atoms): 92 to 1,734 s each on 16 vCPUs (AMD EPYC, Intel Xeon).", "r²SCAN+rVV10 single point of a slab in our DFT code (201 atoms): 402 s on 60 vCPUs (Intel Xeon).", "r²SCAN+rVV10 single point of a slab in our DFT code, 2 runs (96 to 105 atoms): 97 to 638 s each on 16 vCPUs (Intel Xeon)."]}